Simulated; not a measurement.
{"formula": "BaCoSn", "space_group": "P4/nmm", "property": "Bader charges", "method": {"name": "r²SCAN+rVV10, with Bader's analysis of the density", "program": "our DFT code", "known_error": "In our tests on over 100 crystals, our DFT code's and VASP's mean charges of an element differed by 0.01 e in the median, and by about 0.3 e at most, in perchlorates, where our DFT code's match a calculation with all the electrons."}, "notes": ["A Bader charge is not an oxidation state: in a salt it's usually smaller, and in an alloy it also counts how the atoms share the space.", "Our own script averages the atoms' charges, and gives any maximum of the density on a bond between two like atoms of a non-metal or metalloid to those atoms.", "Electrons between the atoms, as in an electride, count as an atom's unless the density has a maximum there.", "The values leave out spin–orbit coupling.", "The remaining notes are on the crystal's structure and ground state.", "r²SCAN+rVV10 can give a metal moments that are too large, or that the real one lacks, and can choose the wrong order."], "caution": "The crystal's structure or ground state is in some doubt; see the notes after the results.", "values": {"mean_charges_e": {"Ba": 1.1, "Co": -0.22, "Sn": -0.88}, "mean_basin_volumes_Å3": {"Ba": 31.4, "Co": 17.6, "Sn": 35.1}}, "structure": {"origin_choice": 2, "cell": {"a": 4.726, "c": 7.525}, "sites": [["Ba", "2c", 0.25, 0.25, 0.3215], ["Co", "2a", 0.75, 0.25, 0], ["Sn", "2c", 0.25, 0.25, 0.8357]], "relaxed_in": "r²SCAN+rVV10", "starting_structure": "a guess, made by putting other elements into a known structure and scaling its cell"}, "ground_state": {"method": "r²SCAN+rVV10", "program": "our DFT code", "energy_above_hull_meV_per_atom": 304, "magnetic_order": "antiferromagnetic"}, "notes_on_the_results": {"notes": ["The remaining notes are on the crystal's structure and ground state.", "The crystal's relaxation moved far from the starting structure.", "The crystal's strongest bonds, judged by their lengths, formed layers before its relaxation, and now form a three-dimensional network.", "In its magnetic order, a distortion strains the crystal by up to 0.5% and shifts atoms by up to 0.09 Å, which is averaged out in the structure that is given."]}, "run_times": {"this_property": ["Our DFT code, r²SCAN+rVV10 single point with Bader charges (12 atoms, 256 k-points, spin-polarised): 2.0 min on 16 vCPUs (AMD EPYC)."]}}